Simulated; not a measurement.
{"film": "amorphous In–Ga–Zn oxide (In:Ga:Zn = 2:1:3)", "defect": "one H in an oxygen vacancy", "series": "Single H atoms in oxygen vacancies in amorphous In–Ga–Zn oxide (In:Ga:Zn = 2:1:3), from site to site", "method": "Plane-wave PAW DFT in our DFT code, at the one k-point (¼, ¼, ¼) and at the film's own fixed lattice. r²SCAN found the structures, with the middle of a smooth cutoff at 330 eV in the searches and then at 540 eV. HSE06, DD-PBE0 and HISS are single points at those structures, at 510 eV. DD-PBE0 has 1/ε∞ = 0.26 of exact exchange, by the film's calculated ε∞, and HISS is a double range-separated hybrid. An even number of electrons was relaxed without spin, and then tested for a lower magnetic state in r²SCAN, but in the hybrids only at saddles with a narrow gap. \"HSE06, relaxed\" is no single point, but has each structure converged again in HSE06. At each charge DFT relaxed starting structures about the site, and for a full shell that stayed there a learned potential proposed more. The lowest form at the site was taken, which needn't be the lowest in the cell. Where hops were searched, it then settled, step by step, into any lower minimum that it reaches with its electrons kept, either over less than 0.2 eV or, if that minimum is no hop away, by a way no higher than its lowest hop. Values are for the settled form unless they say otherwise. Only forms with the H on metal were searched, and a hydroxyl beside trapped electrons may lie lower. Further electrons count as the defect's if a metal within 4.2 Å of the H has a good share of them, so their trap may be a new bond beside it. Some starts at −1 moved metals or an O by 1 to 3 Å to make room for one, and how fast such a form arises is unknown. The learned potential followed up only the first round of those starts, and only where that gave a new or lower form. A hop moves an O or H by over 1.5 Å to another site, or changes what an H is bonded to. It keeps any trapped electrons at every minimum and saddle on its way, and in r²SCAN has a barrier back of at least 0.15 eV. Its barrier is r²SCAN's highest saddle over the start, with no zero-point energy or correction for images. Where it has several, those within 0.1 eV of that one were tested too, and some lower ones, as where its prefactor is large. Its rate adds the waiting time over any of them that lengthens the wait by a quarter or more in some method. An untested one may still be the slowest. A rate is along that one way, and counts no time in any minimum but the start. A hop's end may fall further. A single hop may be undone, so these aren't the activation energies of diffusion. Climbing-image nudged elastic bands (NEBs) ran towards the likeliest neighbouring minima. A saddle was sought at each hump, and any that converged was relaxed down both sides, until saddles, or NEBs with no hump, joined the two ends, or a few rounds had run. The lowest hops found are given, with each sort of end in turn. Rates are from harmonic transition-state theory with quantum modes and no thermal expansion, times Skodje and Truhlar's tunnelling factor for a parabolic barrier. A prefactor is one saddle's rate divided by exp(−barrier/kT), so it includes the zero-point energy, which the barrier leaves out. Every method's rate has r²SCAN's prefactor, in which any other mode within 15 cm⁻¹ of zero counts as 15. The modes are the whole cell's, at the lower cutoff. Structures and charges are r²SCAN's. In, Ga and Zn count as bonded to O within 2.65, 2.35 and 2.5 Å, and to H within 2.45, 2.2 and 2.25. A bond to O is broken or made if it passes that by 0.15 Å on both sides. Coordinates are in Å from the O, the vacant site, the H or the middle of two H.", "film's_making": "The film is modelled by 7 cubic, periodic and stoichiometric cells of 162 atoms, with no surface and no hydrogen of their own. A learned potential cooled each from a melt, at 10 K/ps from 1,900 to 700 K, at no pressure. 3 more of this film's cells were dropped for beginning to crystallise. r²SCAN relaxed the cells to zero pressure, though a cube keeps a shear stress of about 1 GPa, and aged them: it put a vacancy (neutral, and +2) or a proton at each O, or a hydride beside each metal atom, relaxed, undid that and relaxed again, and kept any form that was over 0.04 eV lower with no O–O or metal–metal bond. A wider search can still find lower ones. A sputtered or ALD film isn't made so, and its structure may differ.", "known_errors": "At 34 sites r²SCAN's search was repeated with twice the effort and another seed. Of their 50 lowest barriers, 37 stayed within 0.05 eV. The rest moved by a median of 24%, and three several-fold, mostly as the defect began in another form. At the full cutoff and with opposite finite differences, 12 hops' r²SCAN prefactors moved by 0.08 of a decade (root mean square; 20%), but the harmonic approximation itself wasn't tested. Converged again in cells eight times as large, in r²SCAN at the lower cutoff, 61 barriers moved by 0.10 eV (root mean square; 12% of their mean), and most where the defect rearranges the film widely. Nine more had saddles whose filled level lay over r²SCAN's conduction edge or within 0.3 eV of it, and at least four of those ionised. Even with their electrons kept at the defect, the nine fell by 25% on average (17% in HSE06 at those structures), and two by over 75%. At the same structures, 31 r²SCAN barriers differed in VASP by 0.05 eV (root mean square; 6%). Against the RPA at the same structures, 36 barriers of defects with H were on average 12% lower in r²SCAN, and 7 to 8% in HSE06 and DD-PBE0, while HISS's scattered by 12%. For 24 of bare vacancies, the root mean square difference was 5% in HSE06 and DD-PBE0, 10% in r²SCAN and 14% in HISS.", "lab_check": "We found no measured barrier or rate that is known to be this defect's, so these values are unchecked. Models of films' anneals and transistors' drift that were built on like calculations have missed their tests against measurements.", "cell": {"atoms": "In24 Ga12 Zn36 O90", "side_Å": 12.56, "film's_density_g/cm³": 6.06}, "site": "cell 1, site 117 (In2Zn), an O that was chosen at random, apart from its cell's others", "charges": [{"charge": "+1", "start": {"vacant_O_site_in_the_perfect_film": {"its_metals_(and_how_many_O_each_has)": "Zn at 1.89 Å (4 O), In at 2.05 Å (6 O), In at 2.12 Å (6 O)", "Bader_charge_e": -1.28, "electron's_potential_energy_over_the_mean_at_O_eV": 0.83}, "hydrogen_is": "H on metal", "hydrogen": [{"nearest_O_Å": 2.767, "its_metals": "Zn at 1.77 Å (4 O), In at 1.95 Å (5 O), In at 2.29 Å (5 O)", "Bader_charge_e": -0.48}]}, "search": "36 relaxations at neighbouring places, 20 NEBs and 25 saddles", "ionising": "It can give electrons to the conduction band, as it becomes a hydroxyl. In r²SCAN the lowest such way found has its top 2.03 eV over the start. That is only an upper bound, and has no rate, since the band lies well over its true edge at this k-point.", "hops": [{"hop": "from H on metal to a hydroxyl", "saddles_on_the_way": 1, "H_moves_Å": [2.34], "film's_change": {"furthest_move": "Zn by 0.65 Å", "move_over_0.5_Å": "1 Zn and 2 O", "bonds_broken": "2 Zn–O", "bonds_made": "1 In–O and 1 Zn–O"}, "saddle": {"its_unstable_mode_moves_most": "H", "hydrogen": [{"nearest_O_Å": 1.43, "next_O_Å": 2.66, "between_those_O_Å": 2.97, "nearest_O's_metals": "Zn at 2.01 Å (4 O), In at 2.10 Å (5 O), In at 2.27 Å (5 O)", "its_metals": "Zn at 1.82 Å (3 O), In at 2.13 Å (5 O)", "Bader_charge_e": -0.07}], "atoms_within_3.5_Å_of_the_moving_H_xyz": "H 0.00 0.00 0.00; O 0.25 -1.37 -0.31; Zn 1.03 1.50 0.09; In 0.00 -0.04 -2.13; In -1.77 1.24 1.33; O -2.05 -0.80 1.50; O 2.13 0.61 -1.51; O 2.44 0.57 1.06; In -1.55 -2.32 0.20; Zn 1.49 -2.48 0.81; O -0.16 1.43 2.71; Zn 1.69 0.41 2.89; Ga 3.35 -0.48 -0.49", "imaginary_wavenumber_cm⁻¹": 1350}, "end": {"hydrogen_is": "a hydroxyl", "hydrogen": [{"nearest_O_Å": 0.971, "next_O_Å": 2.5, "between_those_O_Å": 3.11, "nearest_O's_metals": "Zn at 1.98 Å (4 O), In at 2.14 Å (5 O)", "Bader_charge_e": 0.56}], "trapped_electrons": {"of_the_highest_filled_level": "In with 4 O has 22% (and gains 0.70 e), Zn with 3 O has 13% (and gains 0.32 e)", "closest_of_those_metals": "In–Zn at 2.72 Å, against 3.01 in the perfect film"}}, "end_over_the_start_eV": {"r²SCAN": 0.08, "HSE06": -0.03, "DD-PBE0": -0.02, "HISS": 0.08, "HSE06, relaxed": -0.03}, "barrier_eV": {"r²SCAN": 1.26, "HSE06": 1.32, "DD-PBE0": 1.34, "HISS": 1.54, "HSE06, relaxed": 1.32}, "barrier's_range_across_methods": {"eV": 0.28, "percent_of_their_mean": 21}, "zero-point_change_eV": -0.06, "rates": {"100 °C": {"prefactor_THz": 240.0, "log10_of_the_rate_per_second": {"r²SCAN": -2.6, "HSE06": -3.4, "DD-PBE0": -3.7, "HISS": -6.4, "HSE06, relaxed": -3.4}, "range_in_decades": 3.8, "H's_rate_over_D's": 4.5}, "250 °C": {"prefactor_THz": 72.0, "log10_of_the_rate_per_second": {"r²SCAN": 1.7, "HSE06": 1.2, "DD-PBE0": 0.9, "HISS": -0.9, "HSE06, relaxed": 1.2}, "range_in_decades": 2.7, "H's_rate_over_D's": 2.2}, "400 °C": {"prefactor_THz": 49.0, "log10_of_the_rate_per_second": {"r²SCAN": 4.3, "HSE06": 3.8, "DD-PBE0": 3.7, "HISS": 2.2, "HSE06, relaxed": 3.8}, "range_in_decades": 2.1, "H's_rate_over_D's": 1.8}}}, {"hop": "from H on metal to a hydroxyl", "saddles_on_the_way": 1, "H_moves_Å": [3.77], "film's_change": {"furthest_move": "O by 0.48 Å", "bonds_broken": "1 Zn–O", "bonds_made": "1 In–O"}, "saddle": {"its_unstable_mode_moves_most": "H", "hydrogen": [{"nearest_O_Å": 1.464, "its_metals": "Zn at 2.03 Å (3 O), In at 2.18 Å (5 O), In at 2.22 Å (5 O)", "Bader_charge_e": -0.06}], "atoms_within_3.5_Å_of_the_moving_H_xyz": "H 0.00 0.00 0.00; O -0.94 -0.71 0.87; Zn 1.58 1.27 -0.02; In 0.58 -0.24 -2.09; In -1.28 1.30 1.27; O 0.97 -2.13 -0.95; In -0.91 -2.57 -0.09; O 0.39 1.37 2.54; O -2.69 1.23 -0.46; O 3.00 0.38 0.96; O 2.73 0.40 -1.59; Zn -2.89 -0.31 -1.61; Zn 2.05 -2.70 0.60; O -1.58 -0.43 -3.09", "imaginary_wavenumber_cm⁻¹": 1348}, "end": {"hydrogen_is": "a hydroxyl", "hydrogen": [{"nearest_O_Å": 0.999, "next_O_Å": 1.75, "between_those_O_Å": 2.71, "nearest_O's_metals": "Zn at 2.12 Å (4 O), In at 2.18 Å (5 O), In at 2.20 Å (5 O)", "Bader_charge_e": 0.62}], "trapped_electrons": {"of_the_highest_filled_level": "Zn with 3 O has 15% (and gains 0.38 e), In with 5 O has 14% (and gains 0.47 e), In with 5 O has 6% (and gains 0.20 e)", "closest_of_those_metals": "Zn–In at 2.74 Å, against 3.01 in the perfect film"}}, "end_over_the_start_eV": {"r²SCAN": -0.43, "HSE06": -0.42, "DD-PBE0": -0.39, "HISS": -0.16, "HSE06, relaxed": -0.43}, "barrier_eV": {"r²SCAN": 1.52, "HSE06": 1.59, "DD-PBE0": 1.62, "HISS": 1.89, "HSE06, relaxed": 1.58}, "barrier's_range_across_methods": {"eV": 0.37, "percent_of_their_mean": 22}, "zero-point_change_eV": -0.11, "rates": {"100 °C": {"prefactor_THz": 7500.0, "log10_of_the_rate_per_second": {"r²SCAN": -4.6, "HSE06": -5.6, "DD-PBE0": -6.0, "HISS": -9.6, "HSE06, relaxed": -5.5}, "range_in_decades": 5.0, "H's_rate_over_D's": 4.7}, "250 °C": {"prefactor_THz": 1800.0, "log10_of_the_rate_per_second": {"r²SCAN": 0.6, "HSE06": 0.0, "DD-PBE0": -0.3, "HISS": -2.9, "HSE06, relaxed": 0.0}, "range_in_decades": 3.5, "H's_rate_over_D's": 2.3}, "400 °C": {"prefactor_THz": 1100.0, "log10_of_the_rate_per_second": {"r²SCAN": 3.7, "HSE06": 3.2, "DD-PBE0": 2.9, "HISS": 0.9, "HSE06, relaxed": 3.2}, "range_in_decades": 2.8, "H's_rate_over_D's": 1.8}}, "notes": ["Its prefactor is unusually large, as the modes are much softer at the saddle. The harmonic rate may be too high."]}, {"hop": "H moves among the metals", "saddles_on_the_way": 1, "H_moves_Å": [3.15], "film's_change": {"furthest_move": "O by 0.84 Å", "move_over_0.5_Å": "1 O and 1 Zn", "bonds_broken": "1 In–O and 2 Zn–O", "bonds_made": "1 Ga–O and 2 Zn–O"}, "saddle": {"its_unstable_mode_moves_most": "H", "hydrogen": [{"nearest_O_Å": 2.315, "its_metals": "Zn at 1.76 Å (4 O)", "Bader_charge_e": -0.37}], "atoms_within_3.5_Å_of_the_moving_H_xyz": "H 0.00 0.00 0.00; Zn 0.70 -1.61 0.03; Zn 0.53 2.17 -0.31; O -0.53 -1.27 -1.86; O 2.06 1.27 0.37; Zn 1.13 0.99 2.15; O 0.96 -1.31 2.08; O -2.65 -0.09 0.55; O -0.56 2.27 1.42; O 1.36 1.23 -2.13; In -2.19 -1.70 -0.66; Ga 2.73 0.16 -1.17; In -0.59 0.48 -2.96; O 2.68 -1.53 -0.31; In -2.50 1.96 0.63", "imaginary_wavenumber_cm⁻¹": 186}, "end": {"hydrogen_is": "H on metal", "hydrogen": [{"nearest_O_Å": 2.427, "its_metals": "Zn at 1.58 Å (3 O), In at 2.02 Å (5 O)", "Bader_charge_e": -0.39}]}, "end_over_the_start_eV": {"r²SCAN": 1.94, "HSE06": 1.95, "DD-PBE0": 1.96, "HISS": 2.05, "HSE06, relaxed": 1.94}, "barrier_eV": {"r²SCAN": 2.39, "HSE06": 2.49, "DD-PBE0": 2.51, "HISS": 2.75, "HSE06, relaxed": 2.48}, "barrier's_range_across_methods": {"eV": 0.37, "percent_of_their_mean": 15}, "zero-point_change_eV": -0.07, "rates": {"100 °C": {"prefactor_THz": 97.0, "log10_of_the_rate_per_second": {"r²SCAN": -18.3, "HSE06": -19.6, "DD-PBE0": -19.9, "HISS": -23.2, "HSE06, relaxed": -19.5}, "range_in_decades": 5.0, "H's_rate_over_D's": 1.5}, "250 °C": {"prefactor_THz": 68.0, "log10_of_the_rate_per_second": {"r²SCAN": -9.2, "HSE06": -10.1, "DD-PBE0": -10.3, "HISS": -12.7, "HSE06, relaxed": -10.1}, "range_in_decades": 3.5, "H's_rate_over_D's": 1.3}, "400 °C": {"prefactor_THz": 58.0, "log10_of_the_rate_per_second": {"r²SCAN": -4.1, "HSE06": -4.8, "DD-PBE0": -5.0, "HISS": -6.9, "HSE06, relaxed": -4.8}, "range_in_decades": 2.7, "H's_rate_over_D's": 1.2}}}]}], "note_on_the_runs": "A run of rough relaxations has up to four, with the time of all and the steps of the longest.", "run_times": ["rough r²SCAN relaxations of a search, in our DFT code, 9 runs (162 atoms): 186 to 431 s each on 8 vCPUs (AMD EPYC).", "rough r²SCAN bands, with their saddles and descents, in our DFT code, 20 runs (162 atoms): 64 to 2,404 s each on 8 vCPUs (AMD EPYC).", "r²SCAN saddle search and single point, in our DFT code, 4 runs (162 atoms): 187 to 405 s each on 8 vCPUs (AMD EPYC, Intel Xeon).", "single points in HSE06, DD-PBE0, HISS, with the search for lower states, in our DFT code, 6 runs (162 atoms): 581 to 4,514 s each on 16 vCPUs (AMD EPYC, Intel Xeon).", "HSE06 saddle search and single point, in our DFT code, 3 runs (162 atoms): 569 to 612 s each on 16 vCPUs (AMD EPYC).", "r²SCAN relaxation and single point, in our DFT code, 3 runs (162 atoms): 140 to 272 s each on 8 vCPUs (AMD EPYC, Intel Xeon).", "HSE06 relaxation and single point, in our DFT code, 3 runs (162 atoms): 367 to 442 s each on 16 vCPUs (AMD EPYC).", "the whole cell's rough r²SCAN force constants, by finite differences, in our DFT code, 4 runs (162 atoms): 11,032 to 24,353 s each on 4 vCPUs (AMD EPYC, Intel Xeon)."]}